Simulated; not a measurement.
{"formula": "Nb8Pt", "space_group": "I4/mmm", "property": "Bader charges", "method": {"name": "r²SCAN, with Bader's analysis of the density", "program": "our DFT code", "known_error": "In our tests on over 100 crystals, our DFT code's and VASP's mean charges of an element differed by 0.01 e in the median, and by about 0.3 e at most, in perchlorates, where our DFT code's match a calculation with all the electrons."}, "notes": ["Sites are numbered by element in the order of the structure's list, and are given only where an element's atoms differ by 0.05 e or more.", "A Bader charge is not an oxidation state: in a salt it's usually smaller, and in an alloy it also counts how the atoms share the space.", "Our own script averages the atoms' charges, and gives any maximum of the density on a bond between two like atoms of a non-metal or metalloid to those atoms.", "Electrons between the atoms, as in an electride, count as an atom's unless the density has a maximum there.", "The values leave out spin–orbit coupling."], "structure": {"cell": {"a": 9.718, "c": 3.363}, "sites": [["Nb", "8h", 0.3339, 0.3339, 0], ["Nb", "8i", 0.3304, 0, 0], ["Pt", "2a", 0, 0, 0]], "relaxed_in": "r²SCAN", "starting_structure": "a guess, made by putting other elements into a known structure and scaling its cell"}, "values": {"mean_charges_e": {"Nb": 0.21, "Pt": -1.71}, "charges_of_unlike_sites_e": {"Nb1": 0.31, "Nb2": 0.12}, "mean_basin_volumes_Å3": {"Nb": 17.0, "Pt": 22.5}}, "ground_state": {"method": "r²SCAN", "program": "our DFT code", "energy_above_hull_meV_per_atom": 16, "magnetic_order": "none"}, "run_times": {"this_property": ["Our DFT code, r²SCAN single point with Bader charges (9 atoms, 648 k-points): 33 s on 4 vCPUs (AMD EPYC)."]}}